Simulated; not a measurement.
{"series": "Diffusion of Ar along grain boundaries of Rh (fcc)", "what_changes": "the boundary", "about": "These values are gathered from the members' own records, and the series may have further members that aren't given here. A pair of members is compared in the methods that have both. The methods disagree on it if two put it in opposite orders, each by more than any stated margin, and it's otherwise too close to tell if one is within that margin. Signs are counted likewise. A percentage is null where the mean size is within the margin. Agreement between methods doesn't show that they're right.", "quantities": [{"quantity": "activation energy in the easiest direction, in eV", "methods_and_checks": ["r²SCAN forms and saddles in the DFT code, from a learned potential's search, with the other methods as single points on those structures, scaled to their own lattices. They're at 0 K, with one defect in a small periodic cell. Each activation energy counts from the lowest state in its own cell, so a boundary that binds the mover can have a higher one than the crystal and still carry more. H, B, C, N and O were made to travel only as interstitials. This sort missed its lab check, of activation energies in metals. Differences between guests in one metal were off by 0.41 eV, or 148% of their measured size. Differences between metals' self-diffusion were off by 0.50 eV, or 54% of their measured size. Most guests' measurements are of the triple product, which includes segregation, and were compared with the route's top over the guest in the perfect crystal. The median of three of our higher-energy boundaries stood for a polycrystal. Each was taken in its easiest direction, though a real polycrystal needs the harder ones too."], "members": [{"member": "Σ11 (113)[1-10] symmetric tilt boundary", "r²SCAN": 2.48, "PBEsol": 2.49, "RPBE": 2.35}, {"member": "Σ5 (210)[001] symmetric tilt boundary", "r²SCAN": 2.15, "PBEsol": 2.32, "RPBE": 2.03}, {"member": "Σ5 (310)[001] symmetric tilt boundary", "r²SCAN": 2.06, "PBEsol": 2.2, "RPBE": 2.02}], "agreement": {"margin": 0.05, "all methods": {"on_each_member's_sign": {"agree": 3, "disagree": 0}, "on_each_pair's_order": {"agree": 2, "disagree": 0, "too_close_to_tell": 1}}, "PBEsol against r²SCAN": {"on_each_member's_sign": {"agree": 3, "disagree": 0}, "on_each_pair's_order": {"agree": 3, "disagree": 0}, "mean_difference": 0.107, "mean_absolute_difference_as_percent_of_the_mean_size": 4.8, "mean_absolute_difference_in_changes_between_members_as_percent_of_their_mean_size": 38.1}, "RPBE against r²SCAN": {"on_each_member's_sign": {"agree": 3, "disagree": 0}, "on_each_pair's_order": {"agree": 2, "disagree": 0, "too_close_to_tell": 1}, "mean_difference": -0.0967, "mean_absolute_difference_as_percent_of_the_mean_size": 4.3, "mean_absolute_difference_in_changes_between_members_as_percent_of_their_mean_size": 21.4}}}, {"quantity": "segregation energy of the lowest state, in eV (negative where it's bound)", "methods_and_checks": ["r²SCAN forms and saddles in the DFT code, from a learned potential's search, with the other methods as single points on those structures, scaled to their own lattices. They're at 0 K, with one defect in a small periodic cell. Each activation energy counts from the lowest state in its own cell, so a boundary that binds the mover can have a higher one than the crystal and still carry more. H, B, C, N and O were made to travel only as interstitials. This sort missed its lab check, of activation energies in metals. Differences between guests in one metal were off by 0.41 eV, or 148% of their measured size. Differences between metals' self-diffusion were off by 0.50 eV, or 54% of their measured size. Most guests' measurements are of the triple product, which includes segregation, and were compared with the route's top over the guest in the perfect crystal. The median of three of our higher-energy boundaries stood for a polycrystal. Each was taken in its easiest direction, though a real polycrystal needs the harder ones too."], "members": [{"member": "Σ11 (113)[1-10] symmetric tilt boundary", "r²SCAN": -1.12, "PBEsol": -0.87, "RPBE": -1.06}, {"member": "Σ5 (210)[001] symmetric tilt boundary", "r²SCAN": -2.33, "PBEsol": -2.09, "RPBE": -2.32}, {"member": "Σ5 (310)[001] symmetric tilt boundary", "r²SCAN": -2.09, "PBEsol": -2.0, "RPBE": -2.08}], "agreement": {"margin": 0.05, "all methods": {"on_each_member's_sign": {"agree": 3, "disagree": 0}, "on_each_pair's_order": {"agree": 3, "disagree": 0}}, "PBEsol against r²SCAN": {"on_each_member's_sign": {"agree": 3, "disagree": 0}, "on_each_pair's_order": {"agree": 3, "disagree": 0}, "mean_difference": 0.193, "mean_absolute_difference_as_percent_of_the_mean_size": 10.5, "mean_absolute_difference_in_changes_between_members_as_percent_of_their_mean_size": 13.2}, "RPBE against r²SCAN": {"on_each_member's_sign": {"agree": 3, "disagree": 0}, "on_each_pair's_order": {"agree": 3, "disagree": 0}, "mean_difference": 0.0267, "mean_absolute_difference_as_percent_of_the_mean_size": 1.4, "mean_absolute_difference_in_changes_between_members_as_percent_of_their_mean_size": 4.1}}}, {"quantity": "activation energy in the easiest direction less the perfect crystal's, in eV", "methods_and_checks": ["r²SCAN forms and saddles in the DFT code, from a learned potential's search, with the other methods as single points on those structures, scaled to their own lattices. They're at 0 K, with one defect in a small periodic cell. Each activation energy counts from the lowest state in its own cell, so a boundary that binds the mover can have a higher one than the crystal and still carry more. H, B, C, N and O were made to travel only as interstitials. This sort missed its lab check, of activation energies in metals. Differences between guests in one metal were off by 0.41 eV, or 148% of their measured size. Differences between metals' self-diffusion were off by 0.50 eV, or 54% of their measured size. Most guests' measurements are of the triple product, which includes segregation, and were compared with the route's top over the guest in the perfect crystal. The median of three of our higher-energy boundaries stood for a polycrystal. Each was taken in its easiest direction, though a real polycrystal needs the harder ones too."], "members": [{"member": "Σ11 (113)[1-10] symmetric tilt boundary", "r²SCAN": -0.24, "PBEsol": -0.62, "RPBE": -0.2}, {"member": "Σ5 (210)[001] symmetric tilt boundary", "r²SCAN": -0.57, "PBEsol": -0.78, "RPBE": -0.51}, {"member": "Σ5 (310)[001] symmetric tilt boundary", "r²SCAN": -0.65, "PBEsol": -0.9, "RPBE": -0.52}], "agreement": {"margin": 0.05, "all methods": {"on_each_member's_sign": {"agree": 3, "disagree": 0}, "on_each_pair's_order": {"agree": 2, "disagree": 0, "too_close_to_tell": 1}}, "PBEsol against r²SCAN": {"on_each_member's_sign": {"agree": 3, "disagree": 0}, "on_each_pair's_order": {"agree": 3, "disagree": 0}, "mean_difference": -0.28, "mean_absolute_difference_as_percent_of_the_mean_size": 57.5, "mean_absolute_difference_in_changes_between_members_as_percent_of_their_mean_size": 41.5}, "RPBE against r²SCAN": {"on_each_member's_sign": {"agree": 3, "disagree": 0}, "on_each_pair's_order": {"agree": 2, "disagree": 0, "too_close_to_tell": 1}, "mean_difference": 0.0767, "mean_absolute_difference_as_percent_of_the_mean_size": 15.8, "mean_absolute_difference_in_changes_between_members_as_percent_of_their_mean_size": 22.0}}}, {"quantity": "activation energy of that mover's dilute flux in the easiest direction less the perfect crystal's, in eV (with the segregation energy counted)", "methods_and_checks": ["r²SCAN forms and saddles in the DFT code, from a learned potential's search, with the other methods as single points on those structures, scaled to their own lattices. They're at 0 K, with one defect in a small periodic cell. Each activation energy counts from the lowest state in its own cell, so a boundary that binds the mover can have a higher one than the crystal and still carry more. H, B, C, N and O were made to travel only as interstitials. This sort missed its lab check, of activation energies in metals. Differences between guests in one metal were off by 0.41 eV, or 148% of their measured size. Differences between metals' self-diffusion were off by 0.50 eV, or 54% of their measured size. Most guests' measurements are of the triple product, which includes segregation, and were compared with the route's top over the guest in the perfect crystal. The median of three of our higher-energy boundaries stood for a polycrystal. Each was taken in its easiest direction, though a real polycrystal needs the harder ones too."], "members": [{"member": "Σ11 (113)[1-10] symmetric tilt boundary", "r²SCAN": -1.36, "PBEsol": -1.48, "RPBE": -1.26}, {"member": "Σ5 (210)[001] symmetric tilt boundary", "r²SCAN": -2.9, "PBEsol": -2.87, "RPBE": -2.83}, {"member": "Σ5 (310)[001] symmetric tilt boundary", "r²SCAN": -2.75, "PBEsol": -2.9, "RPBE": -2.6}], "agreement": {"margin": 0.05, "all methods": {"on_each_member's_sign": {"agree": 3, "disagree": 0}, "on_each_pair's_order": {"agree": 2, "disagree": 0, "too_close_to_tell": 1}}, "PBEsol against r²SCAN": {"on_each_member's_sign": {"agree": 3, "disagree": 0}, "on_each_pair's_order": {"agree": 2, "disagree": 0, "too_close_to_tell": 1}, "mean_difference": -0.08, "mean_absolute_difference_as_percent_of_the_mean_size": 4.3, "mean_absolute_difference_in_changes_between_members_as_percent_of_their_mean_size": 11.7}, "RPBE against r²SCAN": {"on_each_member's_sign": {"agree": 3, "disagree": 0}, "on_each_pair's_order": {"agree": 3, "disagree": 0}, "mean_difference": 0.107, "mean_absolute_difference_as_percent_of_the_mean_size": 4.6, "mean_absolute_difference_in_changes_between_members_as_percent_of_their_mean_size": 5.2}}}]}